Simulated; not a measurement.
{"formula": "Ac3PtO6", "space_group": "P2/m", "property": "magnetic ground state among collinear orders", "method": {"name": "r²SCAN", "program": "dft", "known_error": "On insulators without a U in our tests, it told rightly whether a magnet has a net moment or is an antiferromagnet in 124 of 135, missed measured ordered moments by 0.4 μB on average, and gave an order to 9 of 22 that really have none."}, "notes": ["The moments are spins alone, and a site's is that within a sphere whose radius is about 0.4 of its atom's shortest bond.", "A label such as O2 counts that element's sites, in the structure's order.", "The values with spin–orbit coupling rest on a further run, with no atom moved and the spins started along c. All the others leave it out.", "The magnetic orders were compared without spin–orbit coupling, which is strong on Pt, and can change which is lowest."], "caution": "Some of these results are doubtful; see the notes after them.", "structure": {"cell": {"a": 4.193, "b": 5.818, "c": 7.116, "beta": 103.83}, "sites": [["Pt", "1a", 0, 0, 0], ["Ac", "1c", 0, 0, 0.5], ["Ac", "2n", 0.3833, 0.5, 0.2201], ["O", "2l", 0.5, 0.2538, 0.5], ["O", "4o", 0.1346, 0.2448, 0.8399]], "relaxed_in": "r²SCAN", "starting_structure": "a guess, made by putting other elements into another crystal's structure, and relaxing or resizing it with learned potentials"}, "values": {"magnetic_order": "antiferromagnetic", "kind_of_order_is_decided_in_this_method": true, "net_moment_μB_per_formula_unit": 0.0, "site_moments_μB": {"Pt": [0.41, -0.41], "O2": [0.08, -0.08]}, "with_spin_orbit": {"sizes_of_spin_moments_μB": {"Pt": 0.35}}, "without_it_on_the_same_k_points": {"sizes_of_spin_moments_μB": {"Pt": 0.41}}, "list_of_orders": [{"order": "the ground state's order (spins opposed in none of the Pt–Pt pairs at 4.19 Å, all at 5.82 Å and all at 7.12 Å)", "energy_meV_per_magnetic_atom": -4.6}, {"order": "spins opposed in all of the Pt–Pt pairs at 4.19 Å, all at 5.82 Å and all at 7.12 Å", "energy_meV_per_magnetic_atom": -4.4}, {"order": "spins opposed in all of the Pt–Pt pairs at 4.19 Å, all at 5.82 Å and none at 7.12 Å", "energy_meV_per_magnetic_atom": -3.6}, {"order": "spins opposed in none of the Pt–Pt pairs at 4.19 Å, all at 5.82 Å and none at 7.12 Å", "energy_meV_per_magnetic_atom": -3.3}, {"order": "parallel spins", "energy_meV_per_magnetic_atom": 0}]}, "ground_state": {"method": "r²SCAN", "program": "dft", "energy_above_hull_meV_per_atom": 0}, "notes_on_the_results": {"notes": ["By their coarse meshes of k-points, the list's energies can be several meV off.", "Spins are parallel out to 4.19 Å, and opposed in all of the Pt–Pt pairs at 5.82 Å and in all at 7.12 Å. The spins form alternating (011) layers, 4.5 Å apart.", "This is the lowest state found from nine collinear starts. The list's distances and energies, per Pt, are from rougher runs with fewer k-points, on the structure relaxed from parallel spins. With the full k-points, and relaxed only where that promised a gain, this state lies 4.5 meV per Pt below parallel spins. Relaxing this order promised next to no gain, so its structure is the one to which the parallel start relaxed. The list leaves out further states, from −2.7 up.", "Without a U, the gap in r²SCAN of a compound with moments on an open d shell can be several times too narrow."]}}